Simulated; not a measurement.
{"material": "amorphous Si₇₂Sc₁₅Ti₇Ta₆ oxynitride with 37% N", "family": "silicate, aluminate and oxynitride glasses", "design": {"Al": 0, "Mg": 0, "Sr": 0, "La": 0, "Y": 0, "Sc": 15, "Ta": 6, "Ti": 7, "nitrogen": 37}, "nominal_atomic_percent": {"Si": 27.17, "Sc": 5.66, "Ti": 2.64, "Ta": 2.26, "O": 39.23, "N": 23.04}, "method": "One small cell of this glass, which a learned potential quenched from the melt. r²SCAN in the DFT code relaxed the atoms without spin, in a cell whose volume the potential had set, and HSE06 was run on the result. A gap lies between a cell's highest filled and lowest empty levels at Γ, so tail and defect states count. The formation energy is from the elements' crystals and O₂ and N₂ molecules, with no correction. The quench is many orders of magnitude faster than any real melt's, and the glass has no hydrogen or pores, so a deposited film may be denser or lighter. This composition may crystallise, unmix or lose nitrogen when it is really melted.", "check_against_measurements": "None of these values has been checked against measurements.", "atoms_in_the_cell": {"N": 19, "O": 32, "Sc": 5, "Si": 22, "Ta": 2, "Ti": 2}, "shows_crystalline_order": false, "formation_energy_ev_per_atom": -2.27, "r2scan_gap_ev": 1.919, "hse06_gap_ev": 2.982, "relaxation": {"converged": true, "steps": 9, "energy_change_ev": -0.209, "largest_force_left_ev_per_angstrom": 0.039}, "structure_from_the_learned_potential": {"cubic_cell_side_angstrom": 10.189, "positions_angstrom": {"N": [[1.909, 6.542, 3.322], [7.771, 4.409, 2.955], [4.118, 4.634, 3.953], [7.255, 8.358, 2.67], [3.523, 2.556, 9.926], [5.307, 2.509, 1.99], [9.049, 4.249, 5.606], [2.977, 4.26, 1.835], [4.314, 0.204, 4.584], [0.037, 7.039, 9.403], [5.983, 0.86, 9.66], [2.268, 5.167, 9.447], [8.281, 9.052, 10.178], [1.558, 5.111, 6.351], [3.581, 0.461, 8.092], [6.541, 3.405, 5.388], [7.041, 6.239, 5.11], [8.923, 1.67, 9.815], [8.034, 6.34, 0.805]], "O": [[1.147, 4.042, 3.879], [5.559, 5.215, 1.627], [7.658, 3.397, 7.939], [1.014, 2.921, 0.587], [9.346, 6.399, 3.936], [6.376, 8.774, 5.512], [0.762, 2.427, 5.54], [1.141, 0.278, 0.615], [9.539, 1.983, 3.238], [6.766, 0.682, 4.184], [9.986, 9.373, 7.975], [9.862, 8.009, 2.04], [7.276, 0.701, 1.687], [2.125, 9.213, 3.345], [1.233, 1.724, 8.523], [2.348, 7.885, 0.398], [2.064, 1.511, 3.515], [5.978, 0.765, 6.881], [4.202, 8.165, 2.656], [3.208, 3.212, 7.432], [1.825, 10.126, 5.765], [8.543, 1.608, 6.283], [9.478, 4.424, 9.461], [4.03, 0.244, 1.24], [2.512, 7.223, 8.018], [0.276, 5.54, 1.5], [5.141, 8.709, 7.968], [7.98, 7.563, 7.868], [7.297, 3.755, 0.382], [3.407, 7.769, 5.281], [4.788, 5.641, 6.922], [9.204, 9.108, 5.11]], "Sc": [[6.26, 7.301, 7.049], [7.469, 2.235, 3.061], [5.575, 9.795, 2.678], [3.094, 8.88, 6.968], [10.014, 0.34, 6.371]], "Si": [[0.744, 2.352, 3.854], [5.237, 0.172, 8.235], [8.323, 3.267, 9.407], [2.666, 0.267, 4.41], [5.797, 0.194, 5.381], [3.052, 7.785, 3.723], [9.532, 5.782, 0.143], [7.91, 3.073, 6.347], [7.647, 0.503, 0.12], [1.75, 6.862, 9.436], [2.898, 1.937, 8.415], [0.532, 4.077, 5.63], [8.221, 5.148, 4.396], [4.624, 4.032, 2.325], [7.166, 4.99, 1.488], [9.119, 8.292, 8.791], [0.48, 1.58, 9.999], [2.525, 4.927, 3.312], [0.296, 6.652, 2.706], [2.401, 3.778, 0.343], [4.764, 1.667, 0.593], [8.282, 7.993, 1.361]], "Ta": [[7.864, 8.039, 4.436], [2.953, 5.118, 7.539]], "Ti": [[5.519, 4.869, 5.276], [2.437, 9.414, 1.356]]}}, "structure_relaxed_by_dft": {"cubic_cell_side_angstrom": 10.189, "positions_angstrom": {"N": [[1.926, 6.538, 3.313], [7.695, 4.405, 2.988], [4.138, 4.626, 3.933], [7.303, 8.338, 2.693], [3.484, 2.518, 9.956], [5.295, 2.503, 1.99], [9.051, 4.231, 5.6], [2.977, 4.258, 1.823], [4.32, 0.163, 4.588], [0.049, 7.056, 9.42], [5.964, 0.835, 9.656], [2.271, 5.162, 9.446], [8.312, 9.076, 10.172], [1.566, 5.122, 6.313], [3.558, 0.464, 8.069], [6.552, 3.413, 5.413], [7.051, 6.244, 5.149], [8.884, 1.697, 9.811], [8.048, 6.357, 0.827]], "O": [[1.153, 4.037, 3.869], [5.536, 5.228, 1.604], [7.617, 3.442, 7.957], [0.981, 2.942, 0.594], [9.328, 6.393, 3.912], [6.381, 8.783, 5.498], [0.775, 2.414, 5.522], [1.1, 0.319, 0.592], [9.537, 2.011, 3.218], [6.766, 0.678, 4.176], [10.008, 9.371, 7.956], [9.905, 8.017, 2.039], [7.262, 0.681, 1.683], [2.21, 9.196, 3.29], [1.214, 1.741, 8.523], [2.368, 7.914, 0.399], [2.067, 1.489, 3.495], [5.971, 0.77, 6.881], [4.353, 8.042, 2.774], [3.18, 3.247, 7.495], [1.832, 10.105, 5.737], [8.562, 1.611, 6.373], [9.457, 4.447, 9.447], [4.017, 0.203, 1.235], [2.525, 7.208, 8.037], [0.279, 5.536, 1.505], [5.126, 8.717, 7.905], [7.97, 7.597, 7.891], [7.296, 3.778, 0.412], [3.363, 7.738, 5.319], [4.804, 5.641, 6.886], [9.248, 9.1, 5.077]], "Sc": [[6.269, 7.304, 7.053], [7.422, 2.227, 3.024], [5.564, 9.696, 2.716], [3.067, 8.869, 6.956], [10.012, 0.32, 6.345]], "Si": [[0.742, 2.342, 3.837], [5.212, 0.173, 8.218], [8.29, 3.308, 9.417], [2.68, 0.251, 4.391], [5.796, 0.215, 5.378], [3.099, 7.76, 3.739], [9.534, 5.791, 0.148], [7.92, 3.075, 6.38], [7.631, 0.505, 0.12], [1.771, 6.85, 9.454], [2.879, 1.928, 8.438], [0.539, 4.069, 5.605], [8.199, 5.149, 4.411], [4.626, 4.037, 2.308], [7.146, 5.02, 1.507], [9.143, 8.3, 8.784], [0.435, 1.627, 9.982], [2.552, 4.922, 3.31], [0.307, 6.647, 2.711], [2.386, 3.778, 0.343], [4.752, 1.66, 0.609], [8.323, 8.02, 1.373]], "Ta": [[7.877, 8.045, 4.465], [2.961, 5.131, 7.5]], "Ti": [[5.542, 4.869, 5.263], [2.39, 9.478, 1.297]]}}, "run_times": ["a learned potential's quench at 7 K/ps in LAMMPS, 4 melts to a run, 4 runs (400 to 403 atoms): 4,776 to 5,727 s each on 4 vCPUs (AMD EPYC).", "a learned potential's quench of 6 small cells in LAMMPS (82 atoms): 373 s on 4 vCPUs (AMD EPYC).", "r²SCAN relaxation, 6 runs (77 to 82 atoms): 51 to 88 s each on 16 vCPUs (AMD EPYC, Intel Xeon).", "r²SCAN single point, 6 runs (77 to 82 atoms): 9 to 15 s each on 16 vCPUs (Intel Xeon).", "HSE06 single point, 6 runs (77 to 82 atoms): 15 to 36 s each on 16 vCPUs (Intel Xeon)."]}